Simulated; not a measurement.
{"formula": "LiRa2AtO6", "space_group": "Fm-3m", "property": "orbital make-up of the electronic states", "method": {"name": "r²SCAN, with Löwdin's projections of the states", "program": "our DFT code", "known_error": "In our tests on 61 crystals, our DFT code and VASP agreed within 0.05 eV on a centre and 1 point on a share nine times in ten, but another choice of orbitals often changes a share by 10 to 60% of itself, and typically moves a centre by 0.1 eV, or by 0.3 for an early metal's d and 0.7 for a metal's p."}, "notes": ["Our DFT code projects the states on free atoms' orbitals, made orthogonal by Löwdin's method, and our own script averages over energy, so counts and shares are approximate.", "A shell's centre is the mean energy of the middle 80% of its filled states, over all its element's atoms, and its marks are the means around their 10% and 90% points. Its count includes its share of the bonds, so a formally empty shell has one too.", "What a shell has below the lowest energy that is counted, as in the 2s bands of N, O and F, is left out, so its count can be short.", "Energies are from the valence-band top, and states are counted down to −12 eV. A shell may have gaps between its marks, so its centre is a mean and needn't be a level. Weight in a distant band can pull a mark far out, and the centre too.", "The shares of the highest filled and the lowest empty state are means over any states that are degenerate with them. Those within 0.3 eV can differ, since a flatter band nearby can outweigh that state.", "The rest of the states lies in shells that aren't named, such as most elements' outer s, or in no orbital, as between the atoms. Most metals' empty p shells aren't projected on, so their neighbours' counts and shares take in part of that weight.", "The empty d shell of Ra is projected on for the shares, and not for the counts.", "The d shell of Ra is wide enough to take in part of the neighbours' states, so its weight in the filled states can be too high.", "These states are calculated without spin–orbit coupling, which would split At 6p.", "The remaining notes are on the crystal's structure and ground state.", "Nearly all the compounds of At and Ra from which the hull is built are copies of like elements' compounds, so a missing competing phase is likelier than usual.", "Spin–orbit coupling, left out unless a result names it, is strong in At. In our r²SCAN tests it raised four astatides' formation energies by 0.2 eV per At atom, lowered KAtF₄'s by as much, and narrowed the astatides' gaps by up to 0.9 eV.", "The gap in r²SCAN is typically 20 to 30% too narrow, by our tests."], "values": {"filled_shells": {"At 6p": {"electrons_per_atom": 1.5, "centre_eV": -4.95, "lower_mark_eV": -5.4, "upper_mark_eV": -4.6}, "O 2p": {"electrons_per_atom": 5.1, "centre_eV": -1.51, "lower_mark_eV": -4.7, "upper_mark_eV": -0.3}}, "shares_within_0.3_eV_of_the_valence_band_top_percent": {"O 2p": 97, "Ra 6d": 1, "the rest": 2}, "shares_within_0.3_eV_of_the_conduction_band_bottom_percent": {"O 2p": 65, "the rest": 35}, "shares_of_the_highest_filled_state_percent": {"O 2p": 99, "the rest": 1}, "shares_of_the_lowest_empty_state_percent": {"O 2p": 62, "the rest": 38}}, "structure": {"cell": {"a": 8.505}, "sites": [["Li", "4a", 0, 0, 0], ["Ra", "8c", 0.25, 0.25, 0.25], ["At", "4b", 0.5, 0.5, 0.5], ["O", "24e", 0.2647, 0, 0]], "relaxed_in": "r²SCAN", "starting_structure": "a guess, made by putting other elements into another crystal's structure, with its cell estimated from like compounds, by learned potentials and a fit to DFT's volumes"}, "ground_state": {"method": "r²SCAN", "program": "our DFT code", "energy_above_hull_meV_per_atom": 0, "magnetic_order": "none"}, "run_times": {"this_property": ["Our DFT code, r²SCAN single point with density of states, 2 runs (10 atoms, 5×5×5 k-mesh, 11×11×11 k-mesh for the density of states): 6 to 9 s each on 16 vCPUs (Intel Xeon).", "Of these, the runs added for the analysis of the shells (methods run: r²SCAN) used 2.4 vCPU-minutes.", "Of these, the runs added for the analysis of the band edges (methods run: r²SCAN) used 96 vCPU-seconds.", "A calculation may also rest on runs that weren't added for it."]}}